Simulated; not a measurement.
{"property": "local vibrational modes of a defect", "host": "α-quartz SiO₂", "formula": "SiO2", "defect": "P on a site of Si paired with a vacancy of Si", "symbol": "P_Si–v_Si", "charge": "-3", "space_group_of_the_host": "P3_221", "series": ["Local modes of P on a site of Si paired with another defect, in α-quartz SiO₂", "Local modes of P_Si–v_Si in α-quartz SiO₂, by charge", "Local modes of P_Si–v_Si(-3) across hosts"], "method": "Every value is calculated by DFT, and not measured, in the plane-wave PAW program VASP 6.6.1, and is in the meta-GGA r²SCAN unless it's under another method's name. The cell has 72 sites, on the lattice of r²SCAN in our DFT code, with one mean-value k-point, a cutoff of 500 eV and the PAW files O_GW_new, P_GW and Si. Its charge has a uniform background, and its forces no correction for that. Each run began with a rough one in PBEsol, from neutral atoms, whose mismatch in charge can set off a BRMIX warning there. The form and spin that it starts from were the lowest at this charge in HSE06, in a search of many sites, shapes and spins in our DFT code, on an earlier build, in which this charge is stable for some Fermi levels. That leaves out states whose carrier spreads into the host's bands. Such a search misses a lower form in about 4% of cases. r²SCAN relaxed that start, and moved the light atom (P#1) by ±0.02 Å along three axes. The other force constants began as the perfect supercell's in r²SCAN, with guessed springs for new bonds. Those that a local mode needs were then calculated, by further moves along it, until at least 95% of it lay along calculated moves. That analysis is by our own code. To compare methods, the screened hybrid HSE06 and the GGAs PBEsol and RPBE were each set to relax the defect in that cell, and to move it there along the highest of those modes, up to three (only the highest of a degenerate set), allowing for a small change in their shape. All keep that one lattice. Each method's own would change its values. There is no dispersion term, spin–orbit coupling, temperature or zero-point expansion of the lattice.", "lab_check": "For modes of heavier atoms, r²SCAN passed a check against 45 measured lines in semiconductors, with none in an oxide. It found no mode for one. Its harmonic values of the rest were 2.0% off on average and 9% at worst, and its changes between defects in one host were 8% off, with the right sign in 269 of the 270 that were over 3%. HSE06 was about 2% off, and PBEsol and RPBE 3 to 4% too low. Over both H and heavier atoms, 45 isotope shifts were 4.6% off. Most of the measured lines were read in abstracts, reviews and tables, and no mode in a gap of the host's bands was among them.", "known_error": "In 95 defects in oxides, nitrides and other crystals with wide gaps, a cell of about twice this size changed local modes by 0.5% on average and 2.6% at most, but for one that relaxed otherwise. A 2×2×2 k-mesh changed those of about 120 defects by 0.2% on average and 3% at most. Harder PAW files at 950 eV changed 115 defects' modes by 0.5% on average and 7% at most. Moving every atom changed three defects' by at most 0.2%. A mode near a band's edge can count as local in one cell and not in another, and one can be missed if it's weakly localised, above all in a gap, or if it lies mostly on a displaced neighbour. Under 1,000 cm⁻¹ HSE06's values, which come from its forces, are now and then rough. ", "definitions": "A local mode here lies outside the perfect crystal's phonon bands (over 1% above their top, or in a gap and 2.5% clear of them), and has at least 30% of its kinetic energy on the light atoms and their neighbours. The defect's other atoms may have modes of their own, which are given apart, and only where they were calculated and lie over 2% above the bands. The point group is that of the atoms within about 3 Å of the defect, to 0.05 Å. Modes that it makes degenerate are given as one, at their mean, since the cell's shape and its k-points can split them, and can lower the point group too. Wavenumbers are harmonic unless they're called anharmonic, and are for each element's commonest isotope. Whether a mode shows in infrared absorption or Raman scattering isn't calculated. A light atom's force constants and own wavenumbers are with every other atom held, along its three principal axes, and aren't lines of a spectrum. Its quartiles are those of the wavenumbers among which its kinetic energy along that axis is shared once all atoms move. Inside the host's bands these are rough, since they rest mostly on the perfect crystal's force constants, and are no sharp lines. A small v is a vacancy.", "notes": ["The partly guessed force constants suggest a further mode above the host's bands, on the defect's other atoms. It wasn't calculated, and may be false."], "structure_in_r²SCAN": {"shape": "One Si lies between the sites, with 4 O at 1.60 to 1.63 Å. One O lies between the sites, with 2 Si at 1.60 to 1.63 Å. One O lies between the sites, with 2 Si at 1.58 to 1.84 Å. One P lies on a 4-fold site of Si, with 4 O at 1.45 to 1.59 Å. A 4-fold site of Si is empty, 1.70 Å from the Si, 2.45 Å from the O and 5.14 Å from the O. A 4-fold site of Si is empty, 2.75 Å from the Si, 2.48 Å from the O and 2.65 Å from the O. A 2-fold site of O is empty, 1.71 Å from the Si, 1.12 Å from the O and 3.71 Å from the O. A 2-fold site of O is empty, 2.65 Å from the Si, 1.56 Å from the O and 1.43 Å from the O.", "point_group": "C1", "atoms_Å": {"P#1": "0.000 0.000 0.000", "O#2": "0.725 -0.462 1.166", "O#3": "-0.710 -1.055 -0.920", "O#4": "0.846 0.849 -1.017", "O#5": "-1.196 0.969 0.402", "O#6": "1.361 3.466 -1.210", "Si#7": "3.892 -1.817 3.024", "Si#8": "1.538 5.069 -1.338", "O#9": "2.893 5.451 -2.104", "Si#10": "-1.271 1.996 1.701"}, "largest_force_left_eV/Å": 0.008}, "electrons_in_r²SCAN": {"net_spin_μB": 0, "least_gap_within_one_spin_at_the_k_point_eV": 4.46, "energies_of_other_net_spins_above_it_unrelaxed_eV": {"2 μB": 5.11}}, "top_of_the_host's_phonon_bands_in_r²SCAN": "1226 cm⁻¹, from the force constants of a perfect cell of 144 sites. Those lack the long-range field of the longest longitudinal optical waves, which may lie higher, or in a gap. Without that field a gap among the optical bands can also close, and a mode in it then isn't listed.", "local_modes": [{"r²SCAN_wavenumber_cm⁻¹": 1346, "degeneracy": 1, "lies": "10% above the host's phonon bands", "motion": "It mainly stretches O#2–P#1.", "shares_of_its_kinetic_energy": {"O#2": 0.54, "P#1": 0.4}, "moves_for_a_longest_of_1": {"P#1": "-0.30 0.18 -0.51", "O#2": "0.51 -0.33 0.80", "O#3": "0.08 0.11 0.12", "O#4": "-0.06 -0.10 0.12", "O#5": "0.07 -0.05 0.00", "O#6": "0.01 0.08 0.01"}, "changes_of_bonds_with_those_moves": {"P#1–O#2": 1.62, "P#1–O#3": -0.49, "P#1–O#4": -0.44, "P#1–O#5": -0.29}, "direction_of_P#1's_move": "34° from the c axis", "isotopes_in_r²SCAN": [{"change": "¹⁸O in place of ¹⁶O at O#2", "wavenumber_cm⁻¹": 1307, "shift_cm⁻¹": -38.7}], "by_method_cm⁻¹": {"r²SCAN": 1346, "HSE06": 1365, "PBEsol": 1316, "RPBE": 1303}, "methods'_range_as_%_of_their_mean": 4.7}, {"r²SCAN_wavenumber_cm⁻¹": 964, "degeneracy": 1, "lies": "in the gap between the host's phonon bands, from 861 to 1062 cm⁻¹", "motion": "It mainly stretches O#5–P#1.", "shares_of_its_kinetic_energy": {"O#5": 0.6, "P#1": 0.13, "Si#10": 0.07, "O#3": 0.06}, "moves_for_a_longest_of_1": {"P#1": "0.18 -0.23 -0.18", "O#3": "0.14 0.21 0.18", "O#4": "-0.05 -0.12 0.09", "O#5": "-0.52 0.68 0.51", "O#6": "0.00 -0.05 -0.01", "Si#10": "0.08 -0.13 -0.20"}, "changes_of_bonds_with_those_moves": {"P#1–O#3": -0.48, "P#1–O#4": -0.24, "P#1–O#5": 1.25}, "isotopes_in_r²SCAN": [{"change": "¹⁸O in place of ¹⁶O at O#5", "wavenumber_cm⁻¹": 930, "shift_cm⁻¹": -34.3}], "by_method_cm⁻¹": {"r²SCAN": 964, "HSE06": 983, "PBEsol": 939, "RPBE": 916}, "methods'_range_as_%_of_their_mean": 7.1}], "light_atoms_in_r²SCAN": [{"atom": "P#1", "neighbours_Å": {"O#2": 1.449, "O#3": 1.57, "O#4": 1.572, "O#5": 1.59}, "principal_axes": [{"axis": "-0.46 0.27 -0.85", "force_constant_eV/Å²": 94.5, "own_wavenumber_cm⁻¹": 911, "quartiles_cm⁻¹": [260, 600, 1350]}, {"axis": "0.11 0.96 0.24", "force_constant_eV/Å²": 50.0, "own_wavenumber_cm⁻¹": 663, "quartiles_cm⁻¹": [380, 610, 780]}, {"axis": "0.88 0.02 -0.48", "force_constant_eV/Å²": 47.4, "own_wavenumber_cm⁻¹": 645, "quartiles_cm⁻¹": [270, 620, 810]}]}], "bonds_by_method_Å": {"P#1–O#2": {"r²SCAN": 1.449, "HSE06": 1.446, "PBEsol": 1.46, "RPBE": 1.465}}, "host_crystal": {"primitive_cell_Å": ["4.9192 0.0000 0.0000", "-2.4596 4.2602 0.0000", "0.0000 0.0000 5.4160"], "supercell_matrices": {"72 sites": [[-1, -2, -1], [1, 2, -1], [2, 0, -1]]}}, "run_times": ["r²SCAN relaxation, force constants and local modes, in VASP, in the small cell (71 atoms): 3,275 s on 16 vCPUs (AMD EPYC).", "HSE06 relaxation and displacements, in VASP, in the small cell (71 atoms): 5,871 s on 16 vCPUs (AMD EPYC).", "PBEsol relaxation and displacements, in VASP, in the small cell (71 atoms): 675 s on 16 vCPUs (AMD EPYC).", "RPBE relaxation and displacements, in VASP, in the small cell (71 atoms): 526 s on 16 vCPUs (AMD EPYC).", "r²SCAN single point at another spin, in VASP, in the small cell, begun again by direct minimisation as density mixing had failed (71 atoms): 914 s on 16 vCPUs (AMD EPYC)."]}